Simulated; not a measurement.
{"material": "amorphous Si₅₇Mg₄₃ oxynitride with 33% N", "family": "silicate, aluminate and oxynitride glasses", "design": {"Al": 0, "Mg": 43, "Sr": 0, "La": 0, "Y": 0, "Sc": 0, "Ta": 0, "Ti": 0, "nitrogen": 33}, "nominal_atomic_percent": {"Si": 24.28, "Mg": 18.32, "O": 38.46, "N": 18.94}, "method": "One small cell of this glass, which a learned potential quenched from the melt. r²SCAN in the DFT code relaxed the atoms without spin, in a cell whose volume the potential had set, and HSE06 was run on the result. A gap lies between a cell's highest filled and lowest empty levels at Γ, so tail and defect states count. The formation energy is from the elements' crystals and O₂ and N₂ molecules, with no correction. The quench is many orders of magnitude faster than any real melt's, and the glass has no hydrogen or pores, so a deposited film may be denser or lighter. This composition may crystallise, unmix or lose nitrogen when it is really melted.", "check_against_measurements": "None of these values has been checked against measurements.", "atoms_in_the_cell": {"Mg": 15, "N": 16, "O": 31, "Si": 20}, "shows_crystalline_order": false, "formation_energy_ev_per_atom": -2.255, "r2scan_gap_ev": 3.274, "hse06_gap_ev": 4.177, "relaxation": {"converged": true, "steps": 5, "energy_change_ev": -0.123, "largest_force_left_ev_per_angstrom": 0.025}, "structure_from_the_learned_potential": {"cubic_cell_side_angstrom": 9.968, "positions_angstrom": {"Mg": [[5.816, 8.752, 1.431], [7.178, 6.19, 6.595], [7.636, 3.85, 2.144], [4.58, 3.23, 3.467], [8.032, 1.02, 0.493], [3.253, 4.999, 0.059], [9.549, 3.557, 9.811], [6.028, 8.371, 5.027], [1.355, 3.599, 4.819], [7.495, 1.554, 4.642], [8.342, 6.521, 0.74], [9.168, 6.089, 4.005], [1.039, 9.131, 3.893], [0.987, 5.619, 1.852], [4.854, 7.168, 8.229]], "N": [[2.331, 1.187, 7.921], [2.778, 7.057, 5.931], [0.74, 6.533, 7.892], [1.243, 2.816, 3.001], [1.737, 1.137, 0.666], [9.633, 0.53, 3.274], [3.716, 8.849, 7.767], [3.743, 9.138, 1.577], [4.321, 9.449, 5.117], [0.48, 2.165, 6.018], [4.459, 1.042, 9.713], [5.11, 1.292, 7.114], [8.475, 7.635, 8.884], [9.622, 1.634, 8.788], [3.7, 2.317, 1.803], [5.18, 7.259, 2.671]], "O": [[1.76, 9.614, 5.741], [4.98, 3.909, 9.916], [9.303, 3.965, 7.79], [5.974, 7.982, 9.615], [8.934, 5.684, 5.907], [0.365, 6.919, 0.547], [1.56, 4.76, 6.52], [6.46, 2.136, 1.315], [7.162, 0.188, 8.647], [3.097, 1.934, 5.411], [0.856, 9.108, 8.999], [6.826, 2.776, 8.643], [6.11, 5.365, 7.974], [2.504, 7.712, 3.466], [8.5, 2.961, 3.799], [8.959, 5.382, 2.246], [7.865, 1.801, 6.623], [9.07, 2.471, 1.38], [2.942, 6.308, 1.414], [7.288, 9.588, 4.241], [6.333, 6.38, 4.872], [5.568, 1.985, 4.55], [1.593, 3.959, 0.552], [7.62, 4.702, 0.135], [5.945, 4.523, 2.934], [1.244, 5.543, 4.002], [7.744, 9.249, 1.639], [3.881, 5.331, 4.13], [3.411, 5.828, 8.322], [9.35, 7.984, 3.597], [6.538, 8.035, 7.048]], "Si": [[6.663, 1.467, 7.717], [8.465, 9.295, 3.136], [1.08, 0.764, 9.081], [1.962, 2.64, 1.527], [3.205, 8.731, 6.165], [0.156, 7.64, 9.085], [3.592, 7.601, 2.156], [2.267, 6.13, 7.262], [0.015, 5.255, 7.031], [9.646, 2.17, 2.917], [7.114, 8.469, 8.543], [5.028, 2.375, 0.662], [3.931, 0.506, 8.175], [5.444, 5.903, 3.594], [2.59, 6.346, 4.401], [3.333, 0.624, 1.009], [1.833, 1.255, 6.289], [6.421, 4.292, 9.106], [4.581, 1.104, 5.467], [9.373, 2.307, 7.265]]}}, "structure_relaxed_by_dft": {"cubic_cell_side_angstrom": 9.968, "positions_angstrom": {"Mg": [[5.822, 8.76, 1.433], [7.198, 6.237, 6.619], [7.65, 3.855, 2.145], [4.595, 3.215, 3.447], [8.031, 1.0, 0.509], [3.255, 4.992, 0.061], [9.565, 3.531, 9.801], [6.004, 8.367, 4.975], [1.326, 3.606, 4.81], [7.502, 1.547, 4.641], [8.341, 6.547, 0.745], [9.146, 6.108, 4.026], [1.029, 9.126, 3.9], [0.968, 5.651, 1.853], [4.845, 7.206, 8.215]], "N": [[2.34, 1.205, 7.919], [2.81, 7.048, 5.938], [0.78, 6.521, 7.942], [1.233, 2.844, 2.987], [1.741, 1.152, 0.662], [9.649, 0.516, 3.236], [3.678, 8.84, 7.788], [3.727, 9.126, 1.55], [4.301, 9.433, 5.098], [0.481, 2.161, 6.013], [4.469, 1.033, 9.709], [5.12, 1.239, 7.084], [8.471, 7.622, 8.838], [9.633, 1.628, 8.788], [3.707, 2.337, 1.786], [5.173, 7.278, 2.716]], "O": [[1.754, 9.608, 5.76], [5.002, 3.933, 9.94], [9.312, 3.967, 7.781], [5.976, 7.988, 9.611], [8.956, 5.712, 5.933], [0.333, 6.966, 0.57], [1.565, 4.765, 6.524], [6.446, 2.115, 1.342], [7.157, 0.192, 8.661], [3.091, 1.919, 5.388], [0.858, 9.118, 9.009], [6.794, 2.76, 8.665], [6.138, 5.367, 7.974], [2.485, 7.695, 3.462], [8.503, 2.944, 3.782], [8.93, 5.414, 2.267], [7.862, 1.801, 6.636], [9.066, 2.469, 1.371], [2.944, 6.298, 1.422], [7.281, 9.594, 4.223], [6.361, 6.362, 4.87], [5.563, 1.958, 4.525], [1.592, 3.969, 0.545], [7.649, 4.688, 0.131], [5.947, 4.524, 2.936], [1.234, 5.535, 4.016], [7.753, 9.221, 1.642], [3.87, 5.322, 4.121], [3.44, 5.82, 8.318], [9.332, 7.98, 3.627], [6.483, 8.048, 7.047]], "Si": [[6.647, 1.457, 7.719], [8.472, 9.291, 3.141], [1.096, 0.764, 9.077], [1.97, 2.655, 1.518], [3.203, 8.732, 6.174], [0.15, 7.662, 9.094], [3.586, 7.6, 2.167], [2.288, 6.123, 7.272], [0.034, 5.277, 7.056], [9.651, 2.154, 2.9], [7.104, 8.467, 8.524], [5.037, 2.377, 0.644], [3.931, 0.503, 8.17], [5.446, 5.898, 3.608], [2.579, 6.341, 4.408], [3.334, 0.625, 1.01], [1.836, 1.252, 6.288], [6.437, 4.3, 9.105], [4.572, 1.081, 5.436], [9.378, 2.301, 7.267]]}}, "run_times": ["a learned potential's quench at 7 K/ps in LAMMPS, 4 melts to a run, 4 runs (399 to 402 atoms): 4,493 to 4,900 s each on 4 vCPUs (AMD EPYC).", "a learned potential's quench of 6 small cells in LAMMPS (82 atoms): 234 s on 4 vCPUs (AMD EPYC).", "r²SCAN relaxation, 6 runs (78 to 82 atoms): 14 to 58 s each on 16 vCPUs (AMD EPYC).", "r²SCAN single point, 6 runs (78 to 82 atoms): 9 to 12 s each on 16 vCPUs (AMD EPYC).", "HSE06 single point, 6 runs (78 to 82 atoms): 18 to 26 s each on 16 vCPUs (AMD EPYC)."]}